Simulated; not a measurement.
{"formula": "Sr2Rh5B2", "space_group": "R-3m", "property": "orbital make-up of the electronic states", "method": {"name": "r²SCAN, with Löwdin's projections of the states", "program": "our DFT code", "known_error": "In our tests on 61 crystals, our DFT code and VASP agreed within 0.05 eV on a centre and 1 point on a share nine times in ten, but another choice of orbitals often changes a share by 10 to 60% of itself, and typically moves a centre by 0.1 eV, or by 0.3 for an early metal's d and 0.7 for a metal's p."}, "notes": ["Our DFT code projects the states on free atoms' orbitals, made orthogonal by Löwdin's method, and our own script averages over energy, so counts and shares are approximate.", "A shell's centre is the mean energy of the middle 80% of its filled states, over all its element's atoms, and its marks are the means around their 10% and 90% points. Its count includes its share of the bonds, so a formally empty shell has one too.", "Energies are from the Fermi level, and states are counted down to −12 eV, or −17 for B 2p. A shell may have gaps between its marks, so its centre is a mean and needn't be a level. Weight in a distant band can pull a mark far out, and the centre too.", "Densities of states are of both spins, and are converged to about 5%, except beside narrow peaks and in dips. Those at the Fermi level are averaged over about 0.1 eV, so beside a steep edge they take in its tail.", "The rest of the states lies in shells that aren't named, such as most elements' outer s, or in no orbital, as between the atoms. Most metals' empty p shells aren't projected on, so their neighbours' counts and shares take in part of that weight.", "The empty d shell of Sr is projected on for the shares, and not for the counts.", "The d shell of Sr is wide enough to take in part of the neighbours' states, so its weight at the Fermi level can be too high."], "structure": {"cell": {"a": 5.568, "c": 31.505}, "sites": [["Sr", "6c", 0, 0, 0.3496], ["Sr", "6c", 0, 0, 0.4509], ["Rh", "3a", 0, 0, 0], ["Rh", "9d", 0.5, 0, 0.5], ["Rh", "18h", 0.1626, 0.8374, 0.9258], ["B", "6c", 0, 0, 0.1183], ["B", "6c", 0, 0, 0.2171]], "relaxed_in": "r²SCAN", "starting_structure": "a guess, made by putting other elements into another crystal's structure, and relaxing or resizing it with learned potentials"}, "values": {"filled_shells": {"Rh 4d": {"electrons_per_atom": 8.4, "centre_eV": -2.34, "lower_mark_eV": -4.7, "upper_mark_eV": -0.7}, "B 2p": {"electrons_per_atom": 2.4, "centre_eV": -4.08, "lower_mark_eV": -5.6, "upper_mark_eV": -1.3}}, "states_at_the_fermi_level_per_eV_per_atom": 0.62, "mean_states_per_eV_per_atom_in_ranges_from_the_fermi_level": {"−1.5 to 0 eV": 1.17, "−0.3 to 0 eV": 0.65, "0 to 0.3 eV": 0.55, "0 to 1.5 eV": 0.35}, "shares_at_the_fermi_level_percent": {"Rh 4d": 63, "Sr 4d": 12, "B 2p": 10, "the rest": 14}, "states_at_the_fermi_level_per_eV_per_atom_of_its_element": {"Sr 4d": 0.33, "Rh 4d": 0.71, "B 2p": 0.28}}, "ground_state": {"method": "r²SCAN", "program": "our DFT code", "energy_above_hull_meV_per_atom": 0, "magnetic_order": "none"}, "notes_on_the_results": {"notes": ["Within 1.5 eV of the Fermi level the density of states, per eV and atom and averaged over about 0.1 eV, is highest (1.70) at −1.05 eV. Within 1.5 eV of the Fermi level it is lowest (0.22) at +1.45 eV."]}, "run_times": {"this_property": ["Our DFT code, r²SCAN single point with density of states, 2 runs (18 atoms, 8×8×8 k-mesh, 14×14×14 k-mesh for the density of states): 69 to 70 s each on 16 vCPUs (AMD EPYC).", "Of these, the runs added for the analysis of the shells (methods run: r²SCAN) used 18 vCPU-minutes.", "Of these, the runs added for the analysis of the Fermi level (methods run: r²SCAN) used 19 vCPU-minutes.", "A calculation may also rest on runs that weren't added for it."]}}